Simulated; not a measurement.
{"material": "R-3c CaCO₃(0001) on P-3m1 HfSe₂(0001)", "family": "junctions of semiconductors and insulators", "design": {"substrate": "HfSe2", "film": "CaCO3", "fit": 1}, "method": "One abrupt interface between two stoichiometric slabs in vacuum, at 0 K, with the film strained to the substrate. Indices are on the axes of each space group's standard setting. Each crystal was relaxed beforehand in r²SCAN+rVV10 in VASP. The learned potential PET-MAD ranked its faces and endings, and with D3 chose the arrangement, and but for magnetic metals and some other magnets set the film's thinning and inner displacements and each slab's far face, which DFT holds as they are. r²SCAN+rVV10 in our DFT code (PAW, 480 eV, dipole correction) relaxed up to 6 Å on each side of the interface, and the same atoms of each slab alone, for up to three pairs of endings. The values are those of the pair with the highest work of separation less the cost of its two cuts, which is the potential's less what the bare slabs gain in DFT. Band edges are those of the unstrained bulk crystals in HSE06, plus any spin–orbit shift from r²SCAN in VASP, lined up by the atoms' potentials in each slab's middle, and followed to the interface along any field there.", "check_against_measurements": {"summary": "The valence offsets were compared with published measurements on 103 pairs, whatever face was measured, and the conduction offsets on 40, many of them derived from measured gaps. They were 0.91 and 0.93 eV off (root mean square). Half of the valence offsets were within 0.38 eV, but 19 missed by over 1 eV, and the worst by 3.9 eV. Sorted afterwards, those with a face that is said to be made neutral by a partly filled plane, or with a warning of a field, did no better than predicting no change, and those with a gap of over 6 eV were about 1.2 eV off. The work and the dipole are unchecked. About a fifth of the library was added after this comparison: most of its magnets, ordered alloys and semimetals, every crystal of over 24 atoms, and those with Pr, Nd or a noble gas.", "properties": {"valence offset": {"bar": "missed, with a mean error in a change of 0.92 eV, against a bar of 0.35 and 1.76 for predicting no change", "least_change_taken_as_resolved": "0.95 eV"}, "conduction offset": {"bar": "missed, with a mean error in a change of 0.70 eV, against a bar of 0.35 and 1.42 for predicting no change", "least_change_taken_as_resolved": "0.95 eV"}}}, "known_limit": "Our DFT code often warns that a k-mesh, which is shifted off Γ, lacks the crystal's symmetry. For 107 bulk crystals with that warning, the HSE06 gaps were within 0.1 eV of VASP's. Its effect on the slabs is untested.", "warnings": ["Nothing tests how far the two crystals would react in time, or whether this interface could be grown. Other faces, endings or oxygen contents can give very different values."], "caution": "Some of these results are doubtful; see the notes after them.", "substrate": {"formula": "HfSe2", "space_group": "P-3m1", "lattice_lengths_A": [3.755, 3.755, 6.19], "face": "(0001)", "cells_in_the_ending": 1, "outer_planes_before_relaxing": "Se, Hf at 1.6 Å", "on_the_relaxed_bare_face": "each element's outermost atom lies at a depth of 0.0 Å for Se and 1.5 Å for Hf", "hse06_gap_eV": 1.0, "r2scan_rvv10_gap_without_spin_orbit_coupling_eV": 0.78, "spin_orbit_coupling_included": true, "bare_ionisation_energy_eV": 5.87, "bare_electron_affinity_eV": 4.87}, "film": {"formula": "CaCO3", "space_group": "R-3c", "lattice_lengths_A": [5.006, 5.006, 16.782], "face": "(0001)", "cells_in_the_ending": 2, "outer_planes_before_relaxing": "CO₃, Ca₂ at 1.4 Å, C₂O₆ at 2.8 Å", "on_the_relaxed_bare_face": "each element's outermost atom lies at a depth of 0.0 Å for O, 0.1 Å for C and 1.0 Å for Ca", "note": "The lattice lengths are the unstrained crystal's, and the bare levels the strained film's.", "hse06_gap_eV": 7.13, "r2scan_rvv10_gap_without_spin_orbit_coupling_eV": 5.76, "spin_orbit_coupling_included": false, "bare_ionisation_energy_eV": 7.32, "bare_electron_affinity_eV": 0.19}, "fit": "4 cells of CaCO₃(0001) on 7 of HfSe₂(0001), with [2-1-10] along [5-4-10], in 85.5 Å² and 224 atoms; the film is strained by −0.8% and −0.8% in the plane and +0.7% along its normal", "values": {"valence_offset_eV": -1.13, "conduction_offset_eV": 5.01, "work_of_separation_J_per_m2": 0.21, "shortest_distance_across_A": 3.02, "interface_dipole_eV": 0.33, "alignment": "straddling (type I), with the lower conduction edge in HfSe₂ and the higher valence edge in HfSe₂"}, "standard_errors": {}, "definitions": {"valence_offset_eV": "The film's valence edge less the substrate's.", "conduction_offset_eV": "The film's conduction edge less the substrate's.", "work_of_separation_J_per_m2": "The energy to part the interface into two relaxed slabs, with the film still strained.", "shortest_distance_across_A": "The shortest distance between an atom of the substrate and one of the film.", "interface_dipole_eV": "How far joining raises the film's levels against the substrate's, from where a common vacuum level puts them."}, "search": ["the learned potential PET-MAD, with D3's dispersion, relaxed 64 placings of 2 pairs of endings, and has a work of separation of 0.22 J/m² for this one", "HfSe₂ ends, before relaxing and in one cell of its face, in Se, Hf at 1.6 Å", "CaCO₃(0001) is made neutral by a partly filled outer plane, and ends, before relaxing and in 2 cells of its face, in CO₃, Ca₂ at 1.4 Å, C₂O₆ at 2.8 Å"], "other_endings": ["in the same DFT with CaCO₃ ending in Ca, C₂O₆ at 1.4 Å, Ca₂ at 2.8 Å, which ranks 0.06 J/m² behind: valence offset −0.23 eV, conduction offset +5.90 eV, dipole −0.02 eV and work of separation 0.28 J/m², with a bare ionisation energy of 6.08 eV for CaCO₃ and Ca–Se nearest across (its joined cell's furthest atom, of O, moved 0.76 Å)"], "bonding": "shortest distance across 3.02 Å (C–Se, the film's atom first); contacts within 1.17 times their covalent radii and 0.7 Å of both atoms' shortest: none", "structure": {"cell_A": [[-1.877, 9.755, 0.0], [-7.51, -6.503, 0.0], [0.0, 0.0, 57.6]], "symbols": "Se Hf Se Se Hf Se Se Hf Se Se Hf Se Se Hf Se Se Hf Se Se Hf Se Se Hf Se Se Hf Se Se Hf Se Se Hf Se Se Hf Se Se Hf Se Se Hf Se Se Hf Se Se Hf Se Se Hf Se Se Hf Se Se Hf Se Se Hf Se Se Hf Se Se Hf Se Se Hf Se Se Hf Se Se Hf Se Se Hf Se Se Hf Se Se Hf Se C O O O Ca Ca C O O O C O O O Ca Ca C O O O C O O O Ca Ca C O O O C O O O Ca Ca C O O O C O O O Ca Ca C O O O C O O O Ca Ca C O O O C O O O Ca Ca O O C O C O O O Ca Ca C O O O C O O O Ca Ca C O O O C O O O Ca Ca C O O O C O O O Ca Ca C O O O C O O O Ca Ca C O O O C O O O Ca Ca C O O O C O O O Ca Ca O O C O", "substrate_atoms": 84, "positions_from_the_learned_potential_A": [[-3.76, -2.17, 7.03], [-5.64, -3.26, 8.59], [-5.63, -1.08, 10.14], [-3.75, -2.17, 13.25], [-5.63, -3.25, 14.8], [-5.63, -1.08, 16.36], [-3.75, -2.17, 19.44], [-5.63, -3.25, 20.99], [-5.63, -1.08, 22.55], [-3.77, -2.24, 25.68], [-5.63, -3.32, 27.27], [-5.6, -1.13, 28.82], [-5.63, 1.08, 7.03], [-7.51, -0.01, 8.59], [-7.51, 2.17, 10.14], [-5.63, 1.08, 13.25], [-7.51, -0.0, 14.8], [-7.51, 2.17, 16.36], [-5.63, 1.08, 19.44], [-7.51, -0.0, 20.99], [-7.51, 2.17, 22.55], [-5.63, 0.99, 25.64], [-7.5, -0.06, 27.22], [-7.48, 2.12, 28.69], [-1.88, 1.08, 7.03], [-3.76, -0.01, 8.59], [-3.76, 2.17, 10.14], [-1.88, 1.08, 13.25], [-3.75, -0.0, 14.8], [-3.75, 2.17, 16.36], [-1.88, 1.08, 19.44], [-3.75, -0.0, 20.99], [-3.75, 2.17, 22.55], [-1.86, 1.03, 25.65], [-3.73, -0.06, 27.19], [-3.77, 2.13, 28.66], [-3.76, 4.33, 7.03], [-5.64, 3.25, 8.59], [-5.63, 5.42, 10.14], [-3.75, 4.34, 13.25], [-5.63, 3.25, 14.8], [-5.63, 5.42, 16.36], [-3.75, 4.34, 19.44], [-5.63, 3.25, 20.99], [-5.63, 5.42, 22.55], [-3.73, 4.31, 25.64], [-5.64, 3.2, 27.13], [-5.62, 5.33, 28.78], [-7.51, 4.33, 7.03], [-1.88, 9.75, 8.59], [-7.51, -4.33, 10.14], [-7.51, 4.34, 13.25], [0.0, 0.0, 14.8], [-7.51, -4.34, 16.36], [-7.51, 4.34, 19.44], [0.0, 0.0, 20.99], [-7.51, -4.34, 22.55], [-7.53, 4.31, 25.65], [-1.88, 9.69, 27.22], [-7.53, -4.4, 28.8], [-7.51, -2.17, 7.03], [-1.88, 3.25, 8.59], [-1.88, 5.42, 10.14], [-7.51, -2.17, 13.25], [-1.88, 3.25, 14.8], [-1.88, 5.42, 16.36], [-7.51, -2.17, 19.44], [-1.88, 3.25, 20.99], [-1.88, 5.42, 22.55], [-7.48, -2.23, 25.68], [-1.87, 3.2, 27.2], [-1.87, 5.37, 28.81], [-1.88, 7.59, 7.03], [-3.76, 6.5, 8.59], [-1.88, -1.08, 10.14], [-1.88, 7.59, 13.25], [-3.75, 6.5, 14.8], [-1.88, -1.08, 16.36], [-1.88, 7.59, 19.44], [-3.75, 6.5, 20.99], [-1.88, -1.08, 22.55], [-1.87, 7.52, 25.67], [-3.76, 6.45, 27.22], [-1.87, -1.14, 28.77], [-6.47, 1.0, 50.49], [-7.06, -0.13, 50.57], [-7.14, 2.1, 50.48], [-2.37, 9.2, 50.31], [-1.51, 7.19, 49.52], [-5.48, 3.2, 49.28], [-8.18, 3.09, 47.8], [-4.25, 4.98, 48.32], [-7.24, 3.95, 48.0], [-8.42, -1.36, 48.13], [-7.24, -1.87, 48.14], [-7.92, 1.84, 47.79], [-3.38, 6.99, 47.94], [-7.5, -6.25, 47.63], [-2.59, 4.24, 46.64], [-6.35, 0.77, 46.49], [-1.65, 6.84, 45.14], [-0.91, 3.23, 45.14], [-2.64, 6.03, 45.14], [-7.02, -5.0, 45.14], [-5.4, 3.59, 45.14], [-1.85, 8.1, 45.14], [-6.39, 2.78, 45.14], [-7.96, -0.12, 45.14], [-7.28, -1.83, 43.72], [-8.22, 3.05, 43.72], [-6.34, 0.88, 42.29], [-2.38, 2.87, 42.3], [-0.66, 0.06, 42.29], [-3.78, 4.59, 42.3], [-2.59, 4.13, 42.29], [-3.32, 7.75, 42.3], [-1.59, 4.94, 42.29], [-7.54, 1.33, 42.3], [-5.4, 3.59, 40.9], [-1.65, 6.84, 40.9], [-7.28, -1.83, 39.5], [-6.55, -5.45, 39.51], [-0.76, 3.86, 39.51], [-7.02, 2.59, 39.51], [-8.22, 3.05, 39.5], [-7.48, -0.57, 39.51], [-1.7, 8.74, 39.51], [-3.27, 5.84, 39.51], [-2.59, 4.13, 38.08], [-6.34, 0.88, 38.08], [-1.68, 6.79, 36.62], [-0.4, 0.73, 36.77], [-8.24, 1.16, 36.69], [-6.62, 3.96, 36.77], [-5.38, 3.63, 36.81], [-1.41, 5.54, 36.5], [-4.48, 4.54, 36.78], [-2.91, 7.17, 36.69], [-8.18, 3.11, 35.33], [-7.22, -1.92, 35.11], [-2.61, 4.24, 33.73], [-6.32, 2.07, 34.28], [-3.65, 3.58, 34.11], [-2.37, 8.52, 34.18], [-6.3, 0.8, 34.11], [-2.79, 5.48, 33.4], [-7.37, 0.13, 33.86], [-1.45, 3.71, 33.72], [-5.48, 3.35, 32.39], [-1.61, 7.24, 32.45], [-7.39, 2.07, 31.75], [-1.89, 9.48, 31.54], [-8.11, 3.12, 31.54], [-7.54, 4.25, 31.38], [-1.78, -0.62, 50.49], [-2.37, -1.75, 50.57], [-2.45, 0.48, 50.48], [-5.19, 1.08, 50.31], [-4.33, -0.94, 49.52], [-0.79, 1.58, 49.28], [-3.48, 1.47, 47.8], [-7.07, -3.15, 48.32], [-2.55, 2.33, 48.0], [-3.72, -2.99, 48.13], [-4.42, 6.26, 48.14], [-3.22, 0.21, 47.79], [-6.2, -1.13, 47.94], [-4.68, 1.88, 47.63], [-5.41, -3.89, 46.64], [-1.65, -0.86, 46.49], [-4.47, -1.29, 45.14], [-5.61, 4.85, 45.14], [-5.45, -2.1, 45.14], [-4.21, 3.13, 45.14], [-0.71, 1.96, 45.14], [-4.67, -0.03, 45.14], [-1.7, 1.16, 45.14], [-3.27, -1.74, 45.14], [-4.46, 6.3, 43.72], [-3.53, 1.42, 43.72], [-1.65, -0.75, 42.29], [-7.08, 4.49, 42.3], [-5.35, 1.69, 42.29], [-6.6, -3.54, 42.3], [-5.4, -4.0, 42.29], [-6.14, -0.38, 42.3], [-4.41, -3.19, 42.29], [-2.84, -0.29, 42.3], [-0.71, 1.96, 40.9], [-4.46, -1.29, 40.9], [-4.47, 6.3, 39.5], [-3.73, 2.68, 39.51], [-5.45, 5.49, 39.51], [-2.33, 0.97, 39.51], [-3.53, 1.42, 39.5], [-2.79, -2.19, 39.51], [-4.52, 0.61, 39.51], [-6.09, -2.29, 39.51], [-5.4, -4.0, 38.08], [-1.65, -0.75, 38.08], [-4.5, -1.33, 36.63], [-5.05, 2.39, 36.9], [-3.55, -0.47, 36.69], [-1.93, 2.34, 36.72], [-0.7, 1.97, 36.72], [-4.23, -2.59, 36.48], [-7.27, -3.66, 36.69], [-5.73, -0.97, 36.75], [-3.59, 1.52, 35.33], [-4.43, 6.17, 35.11], [-5.47, -3.97, 33.66], [-1.9, 0.49, 34.1], [-6.5, -4.69, 33.95], [-5.19, 0.16, 34.23], [-1.68, -0.77, 34.01], [-5.66, -2.73, 33.36], [-2.63, -1.6, 33.74], [-6.17, 5.29, 33.72], [-0.87, 1.74, 32.34], [-4.41, -0.98, 32.41], [-2.74, 0.39, 31.46], [-4.78, 1.23, 31.67], [-3.51, 1.41, 31.55], [-3.02, 2.6, 31.59]], "relaxed_positions_A": [[-3.76, -2.17, 7.03], [-5.64, -3.26, 8.59], [-5.63, -1.08, 10.14], [-3.75, -2.17, 13.25], [-5.63, -3.25, 14.8], [-5.63, -1.08, 16.36], [-3.75, -2.17, 19.44], [-5.63, -3.25, 20.99], [-5.63, -1.08, 22.55], [-3.77, -2.22, 25.62], [-5.63, -3.3, 27.21], [-5.62, -1.11, 28.76], [-5.63, 1.08, 7.03], [-7.51, -0.01, 8.59], [-7.51, 2.17, 10.14], [-5.63, 1.08, 13.25], [-7.51, 0.0, 14.8], [-7.51, 2.17, 16.36], [-5.63, 1.08, 19.44], [-7.51, 0.0, 20.99], [-7.51, 2.17, 22.55], [-5.63, 1.02, 25.59], [-7.51, -0.03, 27.16], [-7.48, 2.13, 28.67], [-1.88, 1.08, 7.03], [-3.76, -0.01, 8.59], [-3.76, 2.17, 10.14], [-1.88, 1.08, 13.25], [-3.75, 0.0, 14.8], [-3.75, 2.17, 16.36], [-1.88, 1.08, 19.44], [-3.75, 0.0, 20.99], [-3.75, 2.17, 22.55], [-1.86, 1.04, 25.61], [-3.74, -0.04, 27.16], [-3.77, 2.14, 28.65], [-3.76, 4.33, 7.03], [-5.64, 3.25, 8.59], [-5.63, 5.42, 10.14], [-3.75, 4.34, 13.25], [-5.63, 3.25, 14.8], [-5.63, 5.42, 16.36], [-3.75, 4.34, 19.44], [-5.63, 3.25, 20.99], [-5.63, 5.42, 22.55], [-3.74, 4.32, 25.59], [-5.63, 3.21, 27.11], [-5.62, 5.36, 28.73], [-7.51, 4.33, 7.03], [-1.88, 9.75, 8.59], [-7.51, -4.33, 10.14], [-7.51, 4.34, 13.25], [0.0, 0.0, 14.8], [-7.51, -4.34, 16.36], [-7.51, 4.34, 19.44], [0.0, 0.0, 20.99], [-7.51, -4.34, 22.55], [-7.53, 4.32, 25.61], [-1.87, 9.71, 27.18], [-7.52, -4.38, 28.75], [-7.51, -2.17, 7.03], [-1.88, 3.25, 8.59], [-1.88, 5.42, 10.14], [-7.51, -2.17, 13.25], [-1.88, 3.25, 14.8], [-1.88, 5.42, 16.36], [-7.51, -2.17, 19.44], [-1.88, 3.25, 20.99], [-1.88, 5.42, 22.55], [-7.5, -2.21, 25.62], [-1.88, 3.21, 27.16], [-1.87, 5.38, 28.75], [-1.88, 7.59, 7.03], [-3.76, 6.5, 8.59], [-1.88, -1.08, 10.14], [-1.88, 7.59, 13.25], [-3.75, 6.5, 14.8], [-1.88, -1.08, 16.36], [-1.88, 7.59, 19.44], [-3.75, 6.5, 20.99], [-1.88, -1.08, 22.55], [-1.88, 7.54, 25.61], [-3.76, 6.47, 27.17], [-1.88, -1.12, 28.73], [-6.48, 1.03, 50.54], [-7.07, -0.1, 50.61], [-7.15, 2.13, 50.53], [-2.38, 9.23, 50.35], [-1.52, 7.22, 49.57], [-5.49, 3.23, 49.32], [-8.18, 3.12, 47.84], [-4.26, 5.01, 48.37], [-7.25, 3.98, 48.04], [-8.42, -1.34, 48.18], [-7.24, -1.85, 48.19], [-7.92, 1.86, 47.84], [-3.39, 7.02, 47.99], [-7.5, -6.22, 47.68], [-2.59, 4.27, 46.69], [-6.35, 0.79, 46.53], [-1.66, 6.86, 45.18], [-0.92, 3.25, 45.19], [-2.64, 6.06, 45.19], [-7.03, -4.97, 45.19], [-5.41, 3.61, 45.18], [-1.86, 8.13, 45.19], [-6.4, 2.8, 45.19], [-7.97, -0.1, 45.19], [-7.29, -1.81, 43.76], [-8.22, 3.07, 43.76], [-6.35, 0.9, 42.34], [-2.39, 2.89, 42.34], [-0.66, 0.08, 42.34], [-3.79, 4.61, 42.34], [-2.59, 4.16, 42.34], [-3.33, 7.77, 42.34], [-1.6, 4.96, 42.34], [-7.54, 1.36, 42.34], [-5.41, 3.61, 40.95], [-1.65, 6.87, 40.95], [-7.29, -1.81, 39.55], [-6.55, -5.42, 39.56], [-0.77, 3.89, 39.55], [-7.03, 2.61, 39.55], [-8.23, 3.07, 39.55], [-7.49, -0.54, 39.56], [-1.71, 8.77, 39.55], [-3.27, 5.87, 39.55], [-2.59, 4.16, 38.13], [-6.35, 0.9, 38.13], [-1.69, 6.81, 36.65], [-0.41, 0.74, 36.82], [-8.24, 1.16, 36.72], [-6.63, 3.97, 36.85], [-5.39, 3.64, 36.88], [-1.44, 5.55, 36.51], [-4.49, 4.56, 36.84], [-2.92, 7.2, 36.71], [-8.17, 3.14, 35.41], [-7.23, -1.91, 35.18], [-2.61, 4.25, 33.78], [-6.33, 2.08, 34.32], [-3.66, 3.59, 34.16], [-2.35, 8.59, 34.23], [-6.3, 0.81, 34.16], [-2.77, 5.49, 33.46], [-7.36, 0.13, 33.91], [-1.45, 3.7, 33.76], [-5.48, 3.32, 32.47], [-1.6, 7.28, 32.56], [-7.4, 2.07, 31.76], [-1.87, 9.54, 31.56], [-8.09, 3.15, 31.53], [-7.49, 4.25, 31.36], [-1.78, -0.6, 50.54], [-2.38, -1.73, 50.61], [-2.46, 0.5, 50.53], [-5.2, 1.1, 50.35], [-4.33, -0.91, 49.57], [-0.8, 1.6, 49.32], [-3.49, 1.49, 47.84], [-7.08, -3.12, 48.37], [-2.55, 2.35, 48.04], [-3.73, -2.96, 48.18], [-4.43, 6.28, 48.19], [-3.23, 0.24, 47.84], [-6.2, -1.11, 47.99], [-4.69, 1.9, 47.68], [-5.41, -3.86, 46.69], [-1.66, -0.83, 46.53], [-4.47, -1.27, 45.18], [-5.61, 4.87, 45.19], [-5.46, -2.07, 45.19], [-4.21, 3.16, 45.19], [-0.72, 1.99, 45.18], [-4.67, -0.0, 45.19], [-1.71, 1.18, 45.19], [-3.27, -1.72, 45.19], [-4.47, 6.32, 43.76], [-3.53, 1.45, 43.76], [-1.65, -0.72, 42.34], [-7.08, 4.52, 42.34], [-5.35, 1.71, 42.34], [-6.6, -3.52, 42.34], [-5.41, -3.97, 42.34], [-6.14, -0.36, 42.34], [-4.42, -3.17, 42.34], [-2.85, -0.27, 42.34], [-0.71, 1.99, 40.95], [-4.47, -1.26, 40.95], [-4.47, 6.32, 39.55], [-3.73, 2.71, 39.56], [-5.46, 5.51, 39.55], [-2.34, 0.99, 39.55], [-3.53, 1.44, 39.55], [-2.8, -2.17, 39.56], [-4.52, 0.64, 39.55], [-6.09, -2.26, 39.55], [-5.41, -3.97, 38.13], [-1.65, -0.72, 38.13], [-4.51, -1.32, 36.67], [-5.05, 2.41, 36.96], [-3.56, -0.46, 36.73], [-1.92, 2.37, 36.78], [-0.7, 1.99, 36.77], [-4.25, -2.57, 36.5], [-7.26, -3.65, 36.72], [-5.74, -0.94, 36.79], [-3.59, 1.54, 35.42], [-4.44, 6.15, 35.17], [-5.48, -3.99, 33.71], [-1.95, 0.49, 34.14], [-6.52, -4.72, 33.96], [-5.17, 0.19, 34.28], [-1.68, -0.76, 34.07], [-5.65, -2.74, 33.43], [-2.59, -1.63, 33.79], [-6.17, 5.26, 33.77], [-0.93, 1.74, 32.43], [-4.39, -0.99, 32.53], [-2.74, 0.39, 31.47], [-4.81, 1.18, 31.68], [-3.54, 1.39, 31.56], [-3.08, 2.59, 31.61]], "largest_force_eV_per_A": 0.048}, "notes_on_the_results": {"warnings": ["CaCO₃'s bare levels, and so the dipole, are those of its partly filled plane, and may be far from a real surface's. So may the line-up, where the crystals hardly bond."]}, "run_times": ["structure search with the learned potential PET-MAD and D3 (224 atoms): 1,374 s on 16 vCPUs (AMD EPYC).", "r²SCAN+rVV10 potentials and edges of a bulk crystal in our DFT code, 2 runs (3 to 10 atoms): 3 to 12 s each on 16 vCPUs (AMD EPYC, Intel Xeon).", "HSE06 band edges of a bulk crystal in our DFT code, 2 runs (3 to 10 atoms): 6 s each on 16 vCPUs (AMD EPYC).", "r²SCAN+rVV10 relaxation of a slab in our DFT code, 5 runs (84 to 224 atoms): 68 to 1,513 s each on 16 vCPUs (AMD EPYC).", "r²SCAN+rVV10 single point of a slab in our DFT code, 2 runs (224 atoms): 817 to 1,089 s each on 60 vCPUs (Intel Xeon).", "r²SCAN+rVV10 single point of a slab in our DFT code, 3 runs (84 to 140 atoms): 111 to 180 s each on 16 vCPUs (AMD EPYC, Intel Xeon)."]}